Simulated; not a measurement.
{"series": "Paramagnetic pairs with Ga on a site of Sn in rutile SnO₂, at the charge -1", "what_changes": "its partner (a small v is a vacancy)", "about": "These values are gathered from the members' own records, and the series may have further members that aren't given here. A pair of members is compared in the methods that have both. The methods disagree on it if two put it in opposite orders, each by more than any stated margin, and it's otherwise too close to tell if one is within that margin. Signs are counted likewise. A percentage is null where the mean size is within the margin. Agreement between methods doesn't show that they're right.", "quantities": [{"quantity": "the principal hyperfine coupling of ¹⁷O, for the shell and along the axis where it's largest in HSE06, in MHz", "methods_and_checks": ["These are calculated by DFT in VASP, in HSE06, a dielectric-dependent PBE0, r²SCAN and PBEsol, all at HSE06's static structure, with no spin–orbit coupling. Even in the hybrids, a small isotropic part can be off by tens of per cent or more for that reason, as each record's tests on radicals show. Each cell has one k-point. For the same spin density a coupling goes as 1/S. Against measured couplings, HSE06's median error in size was 7% for nuclei other than transition-metal guests' own, which passed our check, and 39% for those, which missed it: d³ and d⁵ ions were too small, and the d⁷ and d⁸ ions of Co, Ni and Cu too large."], "members": [{"member": "Al_Sn, S = 1/2", "HSE06": -319.0, "DD-PBE0": -318.0, "r²SCAN": -340.0, "PBEsol": -195.0}, {"member": "Ga_Sn, S = 1/2", "HSE06": -320.0, "DD-PBE0": -320.0, "r²SCAN": -342.0, "PBEsol": -189.0}, {"member": "In_Sn, S = 1/2", "HSE06": -317.0, "DD-PBE0": -317.0, "r²SCAN": -330.0, "PBEsol": -178.0}, {"member": "N_O, S = 1/2", "HSE06": 8.01, "DD-PBE0": 7.97, "r²SCAN": 8.34, "PBEsol": 8.97}], "agreement": {"margin": 1.0, "all methods": {"on_each_member's_sign": {"agree": 4, "disagree": 0}, "on_each_pair's_order": {"agree": 4, "disagree": 1, "too_close_to_tell": 1}}, "DD-PBE0 against HSE06": {"on_each_member's_sign": {"agree": 4, "disagree": 0}, "on_each_pair's_order": {"agree": 4, "disagree": 0, "too_close_to_tell": 2}, "mean_difference": 0.24, "mean_absolute_difference_as_percent_of_the_mean_size": 0.1, "mean_absolute_difference_in_changes_between_members_as_percent_of_their_mean_size": 0.3}, "r²SCAN against HSE06": {"on_each_member's_sign": {"agree": 4, "disagree": 0}, "on_each_pair's_order": {"agree": 5, "disagree": 0, "too_close_to_tell": 1}, "mean_difference": -13.9, "mean_absolute_difference_as_percent_of_the_mean_size": 5.8, "mean_absolute_difference_in_changes_between_members_as_percent_of_their_mean_size": 7.6}, "PBEsol against HSE06": {"on_each_member's_sign": {"agree": 4, "disagree": 0}, "on_each_pair's_order": {"agree": 5, "disagree": 0, "too_close_to_tell": 1}, "mean_difference": 98.7, "mean_absolute_difference_as_percent_of_the_mean_size": 41.0, "mean_absolute_difference_in_changes_between_members_as_percent_of_their_mean_size": 42.7}}}, {"quantity": "the principal hyperfine coupling of ¹¹⁹Sn, for the shell and along the axis where it's largest in HSE06, in MHz", "methods_and_checks": ["These are calculated by DFT in VASP, in HSE06, a dielectric-dependent PBE0, r²SCAN and PBEsol, all at HSE06's static structure, with no spin–orbit coupling. Even in the hybrids, a small isotropic part can be off by tens of per cent or more for that reason, as each record's tests on radicals show. Each cell has one k-point. For the same spin density a coupling goes as 1/S. Against measured couplings, HSE06's median error in size was 7% for nuclei other than transition-metal guests' own, which passed our check, and 39% for those, which missed it: d³ and d⁵ ions were too small, and the d⁷ and d⁸ ions of Co, Ni and Cu too large."], "members": [{"member": "Al_Sn, S = 1/2", "HSE06": 161.0, "DD-PBE0": 160.0, "r²SCAN": 171.0, "PBEsol": 199.0}, {"member": "Ga_Sn, S = 1/2", "HSE06": 163.0, "DD-PBE0": 162.0, "r²SCAN": 172.0, "PBEsol": 202.0}, {"member": "In_Sn, S = 1/2", "HSE06": 154.0, "DD-PBE0": 154.0, "r²SCAN": 161.0, "PBEsol": 180.0}, {"member": "N_O, S = 1/2", "HSE06": 459.0, "DD-PBE0": 454.0, "r²SCAN": 495.0, "PBEsol": 465.0}], "agreement": {"margin": 1.0, "all methods": {"on_each_member's_sign": {"agree": 4, "disagree": 0}, "on_each_pair's_order": {"agree": 5, "disagree": 0, "too_close_to_tell": 1}}, "DD-PBE0 against HSE06": {"on_each_member's_sign": {"agree": 4, "disagree": 0}, "on_each_pair's_order": {"agree": 6, "disagree": 0}, "mean_difference": -1.75, "mean_absolute_difference_as_percent_of_the_mean_size": 0.7, "mean_absolute_difference_in_changes_between_members_as_percent_of_their_mean_size": 1.6}, "r²SCAN against HSE06": {"on_each_member's_sign": {"agree": 4, "disagree": 0}, "on_each_pair's_order": {"agree": 5, "disagree": 0, "too_close_to_tell": 1}, "mean_difference": 15.5, "mean_absolute_difference_as_percent_of_the_mean_size": 6.6, "mean_absolute_difference_in_changes_between_members_as_percent_of_their_mean_size": 9.6}, "PBEsol against HSE06": {"on_each_member's_sign": {"agree": 4, "disagree": 0}, "on_each_pair's_order": {"agree": 6, "disagree": 0}, "mean_difference": 27.2, "mean_absolute_difference_as_percent_of_the_mean_size": 11.6, "mean_absolute_difference_in_changes_between_members_as_percent_of_their_mean_size": 12.1}}}]}